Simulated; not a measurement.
{"formula": "Ra2AgF6", "space_group": "Cmce", "property": "magnetic ground state among collinear orders", "method": {"name": "r²SCAN", "program": "dft", "known_error": "On insulators without a U in our tests, it told rightly whether a magnet has a net moment or is an antiferromagnet in 124 of 135, missed measured ordered moments by 0.4 μB on average, and gave an order to 9 of 22 that really have none."}, "notes": ["The moments are spins alone, and a site's is that within a sphere whose radius is about 0.4 of its atom's shortest bond.", "A label such as F1 counts that element's sites, in the structure's order.", "The values with spin–orbit coupling rest on a further run, with no atom moved and the spins started along c. All the others leave it out.", "Nearly all the compounds of Ra from which the hull is built are copies of like elements' compounds, so a missing competing phase is likelier than usual."], "caution": "Some of these results are doubtful; see the notes after them.", "structure": {"cell": {"a": 16.292, "b": 6.218, "c": 6.163}, "sites": [["Ag", "4a", 0, 0, 0], ["Ra", "8d", 0.3466, 0, 0], ["F", "8d", 0.1275, 0, 0], ["F", "8e", 0.25, 0.252, 0.25], ["F", "8f", 0, 0.1519, 0.3079]], "relaxed_in": "r²SCAN", "starting_structure": "a guess, made by putting other elements into another crystal's structure, with its cell estimated from like compounds, by learned potentials and a fit to DFT's volumes"}, "values": {"magnetic_order": "ferromagnetic", "kind_of_order_is_decided_in_this_method": false, "net_moment_μB_per_formula_unit": 1.0, "magnetisation_T": 0.075, "site_moments_μB": {"Ag": 0.56, "F1": 0.11, "F3": 0.1}, "with_spin_orbit": {"sizes_of_spin_moments_μB": {"Ag": 0.56}, "net_spin_moment_μB_per_formula_unit": 0.99}, "without_it_on_the_same_k_points": {"sizes_of_spin_moments_μB": {"Ag": 0.56}, "net_spin_moment_μB_per_formula_unit": 1.0}, "list_of_orders": [{"order": "spins opposed in none of the Ag–Ag pairs at 4.38 Å, none at 6.16 Å and all at 8.71 Å", "energy_meV_per_magnetic_atom": -0.2}, {"order": "parallel spins", "energy_meV_per_magnetic_atom": 0}, {"order": "spins opposed in 1/4 of the Ag–Ag pairs at 4.38 Å, half at 6.16 Å and 1/4 at 8.71 Å", "energy_meV_per_magnetic_atom": 3.3}, {"order": "spins opposed in half of the Ag–Ag pairs at 4.38 Å, none at 6.16 Å and half at 8.71 Å", "energy_meV_per_magnetic_atom": 6.1}, {"order": "spins opposed in all of the Ag–Ag pairs at 4.38 Å, none at 6.16 Å and none at 8.71 Å", "energy_meV_per_magnetic_atom": 16.0}]}, "ground_state": {"method": "r²SCAN", "program": "dft", "energy_above_hull_meV_per_atom": 0}, "notes_on_the_results": {"notes": ["By their coarse meshes of k-points, the list's energies can be several meV off.", "The magnetic order is undecided, since the lowest states are too close to rank with confidence. One of them has opposed spins and no net moment, and the values are for another. The pairs that F bridges at over 140° are Ag–F–Ag at 4.38 Å (145°).", "This is the lowest state found from nine collinear starts. The list's distances and energies, per Ag, are from rougher runs with fewer k-points, on the structure relaxed from parallel spins. With the full k-points, and relaxed only where that promised a gain, the best other state lies within 0.1 meV per Ag of it. The list leaves out further states, from +6.3 up.", "Without a U, the gap in r²SCAN of a compound with moments on an open d shell can be several times too narrow."]}}